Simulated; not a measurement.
{"material": "Im-3m Ta(110) on P-3m1 HfSe₂(0001)", "family": "metals on semiconductors and insulators", "design": {"substrate": "HfSe2", "film": "Ta", "fit": 1}, "method": "One abrupt interface between two stoichiometric slabs in vacuum, at 0 K, with the film strained to the substrate. Indices are on the axes of each space group's standard setting. Each crystal was relaxed beforehand in r²SCAN+rVV10 in VASP. The learned potential PET-MAD ranked its faces and endings, and with D3 chose the arrangement, and but for magnetic metals and some other magnets set the film's thinning and inner displacements and each slab's far face, which DFT holds as they are. r²SCAN+rVV10 in our DFT code (PAW, 480 eV, dipole correction) relaxed up to 6 Å on each side of the interface, and the same atoms of each slab alone, for up to three pairs of endings. The values are those of the pair with the highest work of separation less the cost of its two cuts, which is the potential's less what the bare slabs gain in DFT. Band edges are those of the unstrained bulk crystals in HSE06, plus any spin–orbit shift from r²SCAN in VASP, lined up by the atoms' potentials in each slab's middle, and followed to the interface along any field there.", "check_against_measurements": {"summary": "The barriers were compared with published measurements on 249 pairs, whatever face was measured and with a pair's two barriers related by its measured gap, and were 0.45 eV off for electrons and 0.53 for holes (root mean square), with the largest misses on wide gaps. Their differences between two substrates under one metal beat predicting none, though for electrons only narrowly without the gaps of over 5 eV, but those between two metals on one substrate didn't: they were 0.44 eV off against 0.38, though 70% of those measured at 0.2 eV or more had the right sign. The works were compared with those of 62 pairs, mostly from liquid drops on ceramics or glass and then raised by 28% (the median by which the solid metals' calculated surface energies exceed their liquids' measured surface tensions), and were 0.76 J/m² too high on average, most of all on nitrides, SiC and diamond, and their differences were worse than predicting none (1.04 against 0.54 J/m²). The dipole is unchecked. Where two metals' barriers were calculated to differ by 0.65 eV or more, the measured difference was typically a third of that, so a ranking of metals is the calculation's, and may not hold in real contacts. The 25 electron barriers that were calculated at 0.6 eV or less, with 1.5 eV or more for holes, were 0.5 eV too low on average. About a fifth of the library was added after this comparison: most of its magnets, ordered alloys and semimetals, every crystal of over 24 atoms, and those with Pr, Nd or a noble gas. Eleven electron barriers with those metals, seven of them Cr's, were then 0.77 eV off, or 0.43 without Cr on BN, which was 2.2 eV too low. Three more were stopped unfinished.", "properties": {"electron barrier": {"bar": "missed, with an error in a change of substrate of 0.63 eV, against a bar of 0.40 and 1.31 for predicting no change", "least_change_taken_as_resolved": "0.65 eV"}, "hole barrier": {"bar": "missed, with an error in a change of substrate of 0.80 eV, against a bar of 0.40 and 1.71 for predicting no change", "least_change_taken_as_resolved": "0.8 eV"}}, "failed": {"a barrier's change between two metals on one substrate": "an error of 0.44 eV, against a bar of 0.40 and 0.38 for predicting no change", "work of separation": "an error in a change of 1.04 J/m², against a bar of 0.45 and 0.54 for predicting no change"}}, "known_limit": "Against measurements of liquid metals on crystals with a gap, this method's works of separation did worse than predicting no change. They are those of ideal, clean faces, and can be many times the measured ones, above all on diamond, SiC and nitrides.", "warnings": ["Nothing tests how far the two crystals would react in time, or whether this interface could be grown. Other faces, endings or oxygen contents can give very different values."], "caution": "Some of these results are doubtful; see the notes after them.", "substrate": {"formula": "HfSe2", "space_group": "P-3m1", "lattice_lengths_A": [3.755, 3.755, 6.19], "face": "(0001)", "cells_in_the_ending": 1, "outer_planes_before_relaxing": "Se, Hf at 1.6 Å", "on_the_relaxed_bare_face": "each element's outermost atom lies at a depth of 0.0 Å for Se and 1.6 Å for Hf", "hse06_gap_eV": 1.0, "r2scan_rvv10_gap_without_spin_orbit_coupling_eV": 0.78, "spin_orbit_coupling_included": true, "bare_ionisation_energy_eV": 5.87, "bare_electron_affinity_eV": 4.87}, "film": {"formula": "Ta", "space_group": "Im-3m", "lattice_lengths_A": [3.294, 3.294, 3.294], "face": "(110)", "cells_in_the_ending": 1, "outer_planes_before_relaxing": "Ta, Ta at 2.3 Å", "note": "The lattice lengths are the unstrained crystal's, and the bare levels the strained film's.", "bare_work_function_eV": 4.98}, "fit": "8 cells of Ta(110) on 5 of HfSe₂(0001), with [001] along [1-100], in 61.0 Å² and 100 atoms; the film is strained by +0.8% and −1.3% in the plane and +0.5% along its normal", "values": {"electron_barrier_eV": 0.14, "hole_barrier_eV": 0.86, "work_of_separation_J_per_m2": 1.57, "shortest_distance_across_A": 2.62, "interface_dipole_eV": -0.03}, "standard_errors": {"electron_barrier_eV": 0.2, "hole_barrier_eV": 0.2, "interface_dipole_eV": 0.2}, "definitions": {"electron_barrier_eV": "The substrate's conduction edge less the Fermi level.", "hole_barrier_eV": "The Fermi level less the substrate's valence edge.", "work_of_separation_J_per_m2": "The energy to part the interface into two relaxed slabs, with the film still strained.", "shortest_distance_across_A": "The shortest distance between an atom of the substrate and one of the film.", "interface_dipole_eV": "How far joining raises the film's levels against the substrate's, from where a common vacuum level puts them.", "standard_errors": "Rough allowances for tied endings, a field in a slab, charge in r²SCAN's bands or a semimetal's gap on the k-mesh. They aren't statistical, and leave out the method's own error."}, "search": ["the learned potential PET-MAD, with D3's dispersion, relaxed 32 placings, and has a work of separation of 1.71 J/m² for this one", "HfSe₂ ends, before relaxing and in one cell of its face, in Se, Hf at 1.6 Å"], "other_endings": [], "bonding": "shortest distance across 2.62 Å (Ta–Se, the film's atom first); contacts within 1.17 times their covalent radii and 0.7 Å of both atoms' shortest: Ta–Se 21.3 per nm² at 2.62–2.79 Å, Ta–Hf 6.6 per nm² at 3.15–3.32 Å", "structure": {"cell_A": [[0.0, 6.503, 0.0], [-9.387, -3.252, 0.0], [0.0, 0.0, 48.0]], "symbols": "Se Hf Se Se Hf Se Se Hf Se Se Hf Se Se Hf Se Se Hf Se Se Hf Se Se Hf Se Se Hf Se Se Hf Se Se Hf Se Se Hf Se Se Hf Se Se Hf Se Se Hf Se Se Hf Se Se Hf Se Se Hf Se Se Hf Se Se Hf Se Ta Ta Ta Ta Ta Ta Ta Ta Ta Ta Ta Ta Ta Ta Ta Ta Ta Ta Ta Ta Ta Ta Ta Ta Ta Ta Ta Ta Ta Ta Ta Ta Ta Ta Ta Ta Ta Ta Ta Ta", "substrate_atoms": 60, "positions_from_the_learned_potential_A": [[-5.63, 1.08, 7.41], [-7.51, -0.01, 8.96], [-7.51, 2.17, 10.51], [-5.63, 1.08, 13.62], [-7.51, 0.0, 15.18], [-7.51, 2.17, 16.73], [-5.63, 1.08, 19.81], [-7.51, 0.0, 21.37], [-7.51, 2.17, 22.92], [-5.63, 1.09, 25.85], [-7.53, 0.04, 27.36], [-7.4, 2.15, 29.19], [-1.88, 1.08, 7.41], [-3.76, -0.01, 8.96], [-3.76, 2.17, 10.51], [-1.88, 1.08, 13.62], [-3.75, 0.0, 15.18], [-3.75, 2.17, 16.73], [-1.88, 1.08, 19.81], [-3.75, 0.0, 21.37], [-3.75, 2.17, 22.92], [-1.78, 1.14, 26.05], [-3.74, 0.04, 27.36], [-3.87, 2.15, 29.19], [-3.76, 4.33, 7.41], [-5.64, 3.25, 8.96], [-5.63, -1.08, 10.51], [-3.75, 4.34, 13.62], [-5.63, 3.25, 15.18], [-5.63, -1.08, 16.73], [-3.75, 4.34, 19.81], [-5.63, 3.25, 21.37], [-5.63, -1.08, 22.92], [-3.67, 4.3, 25.97], [-5.63, 3.24, 27.36], [-5.63, -1.06, 28.88], [-7.51, -2.17, 7.41], [-0.0, 6.5, 8.96], [-0.0, 2.17, 10.51], [-7.51, -2.17, 13.62], [0.0, 0.0, 15.18], [-0.0, 2.17, 16.73], [-7.51, -2.17, 19.81], [0.0, 0.0, 21.37], [-0.0, 2.17, 22.92], [-7.6, -2.2, 25.97], [-0.0, 6.49, 27.66], [-9.18, -1.03, 29.2], [-0.0, 4.33, 7.41], [-1.88, 3.25, 8.96], [-1.88, 5.42, 10.51], [-0.0, 4.34, 13.62], [-1.88, 3.25, 15.18], [-1.88, 5.42, 16.73], [-0.0, 4.34, 19.81], [-1.88, 3.25, 21.37], [-1.88, 5.42, 22.92], [-0.09, 4.39, 26.05], [-1.88, 3.24, 27.66], [-2.09, 5.48, 29.2], [-0.94, 2.16, 40.59], [-0.95, 0.54, 38.37], [-0.95, 2.16, 36.0], [-0.95, 0.54, 33.69], [-1.0, 2.17, 31.51], [-7.98, -2.72, 40.59], [-7.99, 2.16, 38.37], [-7.99, -2.71, 36.0], [-7.98, 2.17, 33.61], [-8.02, -2.7, 31.27], [-3.29, 0.54, 40.59], [-3.29, -1.09, 38.37], [-3.29, 0.54, 36.0], [-3.3, -1.09, 33.63], [-3.29, 0.51, 31.28], [-0.94, 5.41, 40.59], [-0.95, 3.79, 38.37], [-0.95, 5.42, 36.0], [-0.95, 3.79, 33.7], [-0.89, 5.42, 31.51], [-7.98, 0.54, 40.59], [-7.99, -1.09, 38.37], [-7.99, 0.54, 36.0], [-7.98, -1.09, 33.63], [-7.99, 0.51, 31.27], [-5.63, -1.09, 40.59], [-5.64, 3.79, 38.37], [-5.64, -1.09, 36.0], [-5.64, 3.77, 33.66], [-5.64, -1.1, 31.46], [-3.29, 3.79, 40.59], [-3.29, 2.16, 38.37], [-3.29, 3.79, 36.0], [-3.3, 2.16, 33.61], [-3.26, 3.8, 31.28], [-5.63, 2.16, 40.59], [-5.64, 0.54, 38.37], [-5.64, 2.16, 36.0], [-5.64, 0.56, 33.65], [-5.64, 2.19, 31.37]], "relaxed_positions_A": [[-5.63, 1.08, 7.41], [-7.51, -0.01, 8.96], [-7.51, 2.17, 10.51], [-5.63, 1.08, 13.62], [-7.51, 0.0, 15.18], [-7.51, 2.17, 16.73], [-5.63, 1.08, 19.81], [-7.51, 0.0, 21.37], [-7.51, 2.17, 22.92], [-5.64, 1.12, 25.69], [-7.43, -0.02, 27.21], [-7.22, 2.16, 29.14], [-1.88, 1.08, 7.41], [-3.76, -0.01, 8.96], [-3.76, 2.17, 10.51], [-1.88, 1.08, 13.62], [-3.75, 0.0, 15.18], [-3.75, 2.17, 16.73], [-1.88, 1.08, 19.81], [-3.75, 0.0, 21.37], [-3.75, 2.17, 22.92], [-1.67, 1.18, 26.55], [-3.83, -0.01, 27.22], [-4.06, 2.15, 29.14], [-3.76, 4.33, 7.41], [-5.64, 3.25, 8.96], [-5.63, -1.08, 10.51], [-3.75, 4.34, 13.62], [-5.63, 3.25, 15.18], [-5.63, -1.08, 16.73], [-3.75, 4.34, 19.81], [-5.63, 3.25, 21.37], [-5.63, -1.08, 22.92], [-3.54, 4.25, 26.03], [-5.63, 3.32, 27.16], [-5.64, -1.09, 28.78], [-7.51, -2.17, 7.41], [-0.0, 6.5, 8.96], [-0.0, 2.17, 10.51], [-7.51, -2.17, 13.62], [0.0, 0.0, 15.18], [0.0, 2.17, 16.73], [-7.51, -2.17, 19.81], [0.0, 0.0, 21.37], [0.0, 2.17, 22.92], [-7.73, -2.26, 26.01], [-0.2, 6.38, 28.42], [-8.75, -1.06, 29.31], [-0.0, 4.33, 7.41], [-1.88, 3.25, 8.96], [-1.88, 5.42, 10.51], [0.0, 4.34, 13.62], [-1.88, 3.25, 15.18], [-1.88, 5.42, 16.73], [0.0, 4.34, 19.81], [-1.88, 3.25, 21.37], [-1.88, 5.42, 22.92], [-0.21, 4.43, 26.56], [-1.7, 3.12, 28.42], [-2.53, 5.44, 29.32], [-0.94, 2.18, 40.54], [-0.94, 0.55, 38.32], [-0.94, 2.18, 35.95], [-0.94, 0.55, 33.66], [-1.02, 2.16, 31.35], [-7.98, -2.7, 40.54], [-7.98, 2.18, 38.32], [-7.98, -2.7, 35.95], [-7.98, 2.17, 33.62], [-8.0, -2.71, 31.26], [-3.28, 0.55, 40.54], [-3.29, -1.07, 38.32], [-3.29, 0.55, 35.95], [-3.29, -1.07, 33.63], [-3.29, 0.57, 31.23], [-0.94, 5.43, 40.54], [-0.94, 3.8, 38.32], [-0.94, 5.43, 35.95], [-0.94, 3.8, 33.66], [-0.86, 5.42, 31.35], [-7.98, 0.55, 40.54], [-7.98, -1.07, 38.32], [-7.98, 0.55, 35.95], [-7.98, -1.07, 33.63], [-7.98, 0.57, 31.23], [-5.63, -1.08, 40.54], [-5.63, 3.8, 38.32], [-5.64, -1.07, 35.95], [-5.64, 3.8, 33.66], [-5.64, -1.06, 31.43], [-3.28, 3.8, 40.54], [-3.29, 2.18, 38.32], [-3.29, 3.8, 35.95], [-3.29, 2.18, 33.62], [-3.27, 3.79, 31.26], [-5.63, 2.18, 40.54], [-5.63, 0.55, 38.32], [-5.64, 2.18, 35.95], [-5.64, 0.57, 33.65], [-5.64, 2.22, 31.33]], "largest_force_eV_per_A": 0.033}, "notes_on_the_results": {"warnings": ["The Fermi level has reached r²SCAN's own conduction band, whose carriers hold it back, so the barriers are less sure. The edges are read just behind the relaxed atoms."]}, "run_times": ["structure search with the learned potential PET-MAD and D3 (100 atoms): 122 s on 16 vCPUs (AMD EPYC).", "r²SCAN+rVV10 potentials and edges of a bulk crystal in our DFT code (3 atoms): 3 s on 16 vCPUs (AMD EPYC).", "HSE06 band edges of a bulk crystal in our DFT code (3 atoms): 6 s on 16 vCPUs (AMD EPYC).", "r²SCAN+rVV10 relaxation of a slab in our DFT code, 3 runs (40 to 100 atoms): 61 to 939 s each on 16 vCPUs (Intel Xeon).", "r²SCAN+rVV10 single point of a slab in our DFT code, 3 runs (40 to 100 atoms): 59 to 784 s each on 16 vCPUs (Intel Xeon)."]}